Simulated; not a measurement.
{"series": "Adsorption of compounds of C on fluorinated wurtzite ZnO(10-10), with 11.9 F per nm²", "what_changes": "the ligands", "about": "These values are gathered from the members' own records, and the series may have further members that aren't given here. A pair of members is compared in the methods that have both. The methods disagree on it if two put it in opposite orders, each by more than any stated margin, and it's otherwise too close to tell if one is within that margin. Signs are counted likewise. A percentage is null where the mean size is within the margin. Agreement between methods doesn't show that they're right.", "quantities": [{"quantity": "adsorption energy, in eV", "methods_and_checks": ["Plane-wave PAW DFT, with one adsorbate in a periodic slab's cell. A learned potential proposed the poses, r²SCAN+rVV10 relaxed the best, and the other functionals took its lowest structure, which they relaxed again on metals and left as it was elsewhere, so another form may be lower in them. Each value is for the lowest structure found in which the adsorbate stays whole, counted from the clean slab and the free adsorbate, and is negative for binding. A member that reacted in every start, or in effect in its lowest structure, is missing. Reactions weren't searched for and no barrier was calculated, so a member with no remark on a lower product may be only metastable too. Members can also differ in their cell, as each one's coverage shows, and unlike surfaces in their slab's thickness and in how fully they're ended."], "members": [{"member": "CH4", "note": "0.7 per nm²; no bond to the surface; counted from a metastable form of the clean slab; its class is unchecked against measurements", "r²SCAN+rVV10": -0.22, "rev-vdW-DF2": -0.14, "RPBE-D3": -0.19, "HSE06-D3": -0.19, "ωB97M-V": -0.2}, {"member": "CHF3", "note": "0.7 per nm²; no bond to the surface; counted from a metastable form of the clean slab; its class is unchecked against measurements", "r²SCAN+rVV10": -0.43, "rev-vdW-DF2": -0.24, "RPBE-D3": -0.16, "HSE06-D3": -0.26, "ωB97M-V": -0.38}, {"member": "CF4", "note": "0.7 per nm²; no bond to the surface; counted from a metastable form of the clean slab; its class is unchecked against measurements", "r²SCAN+rVV10": -0.33, "rev-vdW-DF2": -0.19, "RPBE-D3": -0.13, "HSE06-D3": -0.19, "ωB97M-V": -0.28}], "agreement": {"margin": 0.05, "all methods": {"on_each_member's_sign": {"agree": 3, "disagree": 0}, "on_each_pair's_order": {"agree": 0, "disagree": 1, "too_close_to_tell": 2}}, "rev-vdW-DF2 against r²SCAN+rVV10": {"on_each_member's_sign": {"agree": 3, "disagree": 0}, "on_each_pair's_order": {"agree": 1, "disagree": 0, "too_close_to_tell": 2}, "mean_difference": 0.137, "mean_absolute_difference_as_percent_of_the_mean_size": 41.8, "mean_absolute_difference_in_changes_between_members_as_percent_of_their_mean_size": 52.4}, "RPBE-D3 against r²SCAN+rVV10": {"on_each_member's_sign": {"agree": 3, "disagree": 0}, "on_each_pair's_order": {"agree": 0, "disagree": 1, "too_close_to_tell": 2}, "mean_difference": 0.167, "mean_absolute_difference_as_percent_of_the_mean_size": 51.0, "mean_absolute_difference_in_changes_between_members_as_percent_of_their_mean_size": 114.3}, "HSE06-D3 against r²SCAN+rVV10": {"on_each_member's_sign": {"agree": 3, "disagree": 0}, "on_each_pair's_order": {"agree": 2, "disagree": 0, "too_close_to_tell": 1}, "mean_difference": 0.113, "mean_absolute_difference_as_percent_of_the_mean_size": 34.7, "mean_absolute_difference_in_changes_between_members_as_percent_of_their_mean_size": 66.7}, "ωB97M-V against r²SCAN+rVV10": {"on_each_member's_sign": {"agree": 3, "disagree": 0}, "on_each_pair's_order": {"agree": 3, "disagree": 0}, "mean_difference": 0.04, "mean_absolute_difference_as_percent_of_the_mean_size": 12.2, "mean_absolute_difference_in_changes_between_members_as_percent_of_their_mean_size": 14.3}}}]}